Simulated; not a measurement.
{"formula": "KDyW2O8", "space_group": "C2/c", "property": "band gap", "method": {"name": "HSE06, without phonons or spin–orbit coupling, but for the values that name the coupling", "program": "our DFT code"}, "notes": ["HSE06's band edges were sought on its k-mesh, at points where the ground state's bands lie at or near their edges, and where its own levels pointed to a narrower gap. So a place that symmetry doesn't fix is usually taken from those bands, and is only rough.", "Real 4f levels can lie within the gap, and absorb light below it.", "Coordinates of k are in the reciprocal axes of the conventional cell.", "The remaining notes are on the crystal's structure and ground state.", "Dy is calculated as trivalent, with its 4f electrons held in the core, so their moment and levels are left out. Its PAW file is pslibrary's, regenerated with an added f projector that was set by agreement with VASP.", "The ground state's values with spin–orbit coupling are our DFT code's without it, plus the changes that VASP finds in r²SCAN, since our DFT code can't add it with our PAW files that hold 4f electrons in the core."], "structure": {"cell": {"a": 10.641, "b": 10.353, "c": 7.549, "beta": 130.8}, "sites": [["K", "4e", 0, 0.2006, 0.25], ["Dy", "4e", 0, 0.7721, 0.25], ["W", "8f", 0.1967, 0.5006, 0.7364], ["O", "8f", 0.0239, 0.3918, 0.9711], ["O", "8f", 0.1255, 0.0808, 0.6879], ["O", "8f", 0.1914, 0.4241, 0.4437], ["O", "8f", 0.2259, 0.1578, 0.1256]], "relaxed_in": "r²SCAN", "starting_structure": "a guess, made by putting other elements into another crystal's structure, and relaxing or resizing it with learned potentials"}, "values": {"band_gap_eV": 5.18, "gap_type": "indirect, but nearly direct", "valence_top_at": "zone-boundary point k = (0, 1, 0)", "conduction_bottom_at": "near k = (0, 0.56, 0)", "least_direct_gap_eV": 5.19, "least_direct_gap_at": "near k = (0, 0.56, 0)", "band_gap_with_spin_orbit_eV": 5.13, "least_direct_gap_with_spin_orbit_eV": 5.14}, "ground_state": {"method": "r²SCAN", "program": "our DFT code", "energy_above_hull_meV_per_atom": 0, "band_gap_eV": 4.12, "band_gap_with_spin_orbit_eV": 4.07, "magnetic_order_without_4f_moments": "none"}, "notes_on_the_results": {"notes": ["At their nearest, the two edges' k-points lie 0.27 Å⁻¹ apart.", "The gap with spin–orbit coupling is HSE06's, less the 0.05 eV that the coupling takes from the gap in VASP's r²SCAN on this structure. That is only an estimate. The least direct gap with it is estimated in the same way. The coupling can't be added in our DFT code, since our PAW files with 4f electrons in the core are only scalar-relativistic."], "on_the_method": {"known_error": "In our tests on 35 oxides of early transition metals to which it gave over 4 eV, HSE06's gap was always wider than the measured one, mostly an edge of absorption, by 1.0 eV on average."}}, "run_times": {"this_property": ["Our DFT code, HSE06 single point with band energies (24 atoms, 16 k-points, bands at 3 k-points): 90 s on 16 vCPUs (Intel Xeon)."]}}